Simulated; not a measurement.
{"property": "binding of a point defect to a dislocation", "host": "Rh", "host_structure": "fcc", "dislocation": "1/2⟨110⟩ 60° dislocation", "burgers_vector": "1/2⟨110⟩, 2.67 Å long", "line": "⟨110⟩", "glide_plane": "{111}", "defect": "interstitial F", "series": ["Interstitials at the 1/2⟨110⟩ 60° dislocation in Rh, by defect", "Interstitial F at the dislocations of Rh, by dislocation", "Interstitial F at the 1/2⟨110⟩ 60° dislocation in fcc elements, by host"], "definition": "The defect's energy in the perfect crystal less that at its best place found at the core, each over the same cell without it, so that a positive value means attraction. The defect is defined by the atoms added and removed, and may take any shape.", "cell": "A periodic cell of 630 atoms, 8.0 Å long along the line, has two straight dislocations of opposite sign. Each lies 24 Å from the nearest other, and the cell was strained to cancel its mean normal stresses across the line, which leaves shear stresses of up to 1.8 GPa. Like dislocations repeat every 41 Å on a glide plane, which makes a split or spread core narrower than a lone one. One dislocation takes the defect.", "method": "Plane-wave PAW DFT in our DFT code, at 0 K, with no vibrations or spin–orbit coupling. Every run has a cutoff of 330 eV (the middle of its fade, and below the program's default for many elements), with our DFT code's larger frozen core for Rh, and Gaussian smearing of 0.25 eV. PBEsol relaxed the structures, at its own lattice. The values in r²SCAN and RPBE are single points on those, scaled to each one's own volume. Each supercell's energy follows our DFT code's search for lower electronic states, magnetic ones included. The reference is a perfect supercell of 243 atoms with the same length along the line. Forces are under 0.02 eV/Å, with the atoms over 11 Å across the line from the defect held, on a 1×1×2 k-mesh that is shifted by a quarter step. Half-shifted meshes of 2×3×8 and 3×3×8 in the two cells, run from the same moments with no new search, change PBEsol's binding by +0.01 eV, which is added to each method's value. They also decide between places within 0.08 eV.", "search": "At the core the learned potential PET-MAD made 72 relaxations, from unlike hollows and other places and from random leaps. DFT relaxed 4 structures: the lowest of those. The perfect crystal was searched likewise, with 2 in DFT.", "known_errors": "This kind of calculation narrowly missed its check against measurements. r²SCAN gave 9 of 13 bindings within a factor of 1.5 (median error 18%), while H in Al, N in Fe, O in Ta and Ag in Al were 36 to 70% too weak. Differences between like cases had 13 of 16 signs right, but a median error of 53%, where 50% was allowed. That covers only the hosts Al, Fe, Ni, Cu, Ag, Ta and W. In a test with embedded-atom potentials, this cell bound a vacancy 15% more strongly in Al and 26% more strongly in Cu than a cell over twice as wide. In 5 DFT repeats, a line at least half as long again changed the binding by 0.015 eV (3%) on average. In 11 random cases, a search twice as wide and from another seed changed none by over 0.03 eV (3%). On nine bindings in Al, Cu, Mo and W, eight of them in smaller cells, r²SCAN in VASP differed by 0.012 eV (2%) on average, and by at most 0.035 eV (9%). On 27 in Al, Nb and Ta it differed by 0.029 eV (4%) on average, and most for Fe, whose moments differed too: by 0.12 eV (14%) in Ta, and by 0.23 eV in Nb, where our DFT code found no binding. In 58 tests of r²SCAN, PBEsol and RPBE on small cells, these settings gave forces within 0.5% of those at 600 eV with the default cores.", "binding_energy_eV": {"PBEsol": 2.29, "r²SCAN": 2.22, "RPBE": 2.12}, "agreement": "All find attraction. They span 0.17 eV, or 8% of their mean size.", "by_place": {"about": "PBEsol's binding at each unlike place that it relaxed, on the relaxations' mesh, plus the finer meshes' change of the best place's binding. So the other rows can be 0.1 eV off.", "columns": ["x from the core's middle (Å)", "y", "the clean site's volume (% over the crystal's)", "nearest atoms", "binding (eV)"], "rows": [[-3.8, 1.6, 5.1, "4 Rh at 1.99–2.18 Å", 2.29], [-1.8, 1.4, 4.2, "4 Rh at 2.01–2.50 Å", 2.13], [-4.2, 1.1, 3.5, "4 Rh at 1.99–2.27 Å", 2.09]]}, "structures_in_PBEsol": {"about": "Of the main states. Atoms are given in Å from the guest, with z along the line, and at the core y normal to {111}. The crystal's nearest neighbours are 2.67 Å apart. An interstitial's clean site is the six nearest atoms of the clean cell. A Löwdin charge depends on its basis, and suits only a comparison of the two places.", "clean_core": {"atoms_unlike_the_crystal's_by_common_neighbour_analysis_in_2.67_ang_of_line": {"hcp": 7, "other": 3}}, "at_the_core": {"ang_from_the_core's_middle": 4.1, "side": "away from the extra half-plane (stretched)", "clean_site's_Voronoi_volume_percent_over_the_crystal's": 5.1, "nearest_atoms": "4 Rh at 1.99–2.18 Å", "host_atoms_that_moved_over_0.3_bonds": 0, "Lowdin_charge_e": -0.46, "moment_added_to_the_cell_muB": 0.0, "atoms": ["F 0.00 0.00 0.00", "Rh -1.96 -0.31 0.02", "Rh 0.36 2.07 0.19", "Rh 1.55 -0.36 -1.48", "Rh 1.53 -0.31 1.52", "Rh 0.93 -2.55 -0.10", "Rh -1.28 -2.47 1.27", "Rh -1.28 -2.46 -1.39", "Rh 0.23 1.84 -2.50", "Rh -1.63 -0.22 -2.66", "Rh -1.63 -0.20 2.70", "Rh -2.21 1.99 -1.23", "Rh -2.21 2.00 1.43", "Rh 0.21 1.88 2.80", "Rh 2.77 1.90 -1.13", "Rh 2.80 1.92 1.54", "Rh 0.90 -2.54 2.59", "Rh 3.76 -0.25 0.06", "Rh 0.91 -2.57 -2.75"]}, "in_the_perfect_crystal": {"nearest_atoms": "4 Rh at 1.97–1.98 Å", "host_atoms_that_moved_over_0.3_bonds": 0, "Lowdin_charge_e": -0.39, "moment_added_to_the_cell_muB": 0.0, "atoms": ["F 0.00 0.00 0.00", "Rh 0.05 1.96 0.00", "Rh -1.84 -0.71 0.00", "Rh 1.00 -0.71 1.56", "Rh 1.00 -0.71 -1.56", "Rh -2.27 1.61 1.33", "Rh -2.27 1.60 -1.34", "Rh 0.05 1.61 2.67", "Rh -1.50 -0.59 -2.67", "Rh -1.50 -0.59 2.67", "Rh 0.05 1.61 -2.67", "Rh 2.36 1.61 -1.34", "Rh 2.36 1.61 1.33", "Rh -0.73 -2.77 -1.34", "Rh -0.73 -2.77 1.33", "Rh 3.16 -0.58 0.00", "Rh 1.60 -2.79 0.00"]}}, "run_times": ["PBEsol relaxation of the host alone in the dipole's cell, with a search for lower electronic states, in our DFT code (630 atoms): 153 s on one H200.", "a search of a defect's sites and shapes, with the learned potential PET-MAD, 2 runs (243 to 630 atoms): 225 to 358 s each on 16 vCPUs (Intel Xeon).", "PBEsol relaxation of the defect in the dipole's cell, with a search for lower electronic states, in our DFT code, 4 runs (631 atoms): 144 to 164 s each on one H200.", "PBEsol single point of the host alone in the dipole's cell, on a finer mesh, in our DFT code (630 atoms): 138 s on one H200.", "PBEsol single point of the defect in the dipole's cell, on a finer mesh, in our DFT code (631 atoms): 130 s on one H200.", "r²SCAN single point of the defect in the dipole's cell, with a search for lower electronic states, in our DFT code (631 atoms): 239 s on one H200.", "r²SCAN single point of the host alone in the dipole's cell, with a search for lower electronic states, in our DFT code (630 atoms): 235 s on one H200.", "RPBE single point of the defect in the dipole's cell, with a search for lower electronic states, in our DFT code (631 atoms): 141 s on one H200.", "RPBE single point of the host alone in the dipole's cell, with a search for lower electronic states, in our DFT code (630 atoms): 135 s on one H200.", "PBEsol relaxation of the host alone in the perfect supercell, with a search for lower electronic states, in our DFT code (243 atoms): 627 s on 16 vCPUs (AMD EPYC).", "PBEsol relaxation of the defect in the perfect supercell, with a search for lower electronic states, in our DFT code, 2 runs (244 atoms): 575 to 752 s each on 16 vCPUs (AMD EPYC).", "PBEsol single point of the host alone in the perfect supercell, on a finer mesh, in our DFT code (243 atoms): 26 s on one H100.", "PBEsol single point of the defect in the perfect supercell, on a finer mesh, in our DFT code (244 atoms): 25 s on one H200.", "r²SCAN single point of the defect in the perfect supercell, with a search for lower electronic states, in our DFT code (244 atoms): 892 s on 16 vCPUs (AMD EPYC).", "r²SCAN single point of the host alone in the perfect supercell, with a search for lower electronic states, in our DFT code (243 atoms): 1,103 s on 16 vCPUs (AMD EPYC).", "RPBE single point of the defect in the perfect supercell, with a search for lower electronic states, in our DFT code (244 atoms): 564 s on 16 vCPUs (AMD EPYC).", "RPBE single point of the host alone in the perfect supercell, with a search for lower electronic states, in our DFT code (243 atoms): 514 s on 16 vCPUs (AMD EPYC)."]}